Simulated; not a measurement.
{"series": "Selective deposition: each precursor on a layer of BuSH [butanethiol] on bare CoSi₂(111), ending in a Si–Co–Si trilayer", "what_changes": "the precursor", "about": "These values are gathered from the members' own records, and the series may have further members that aren't given here. A pair of members is compared in the methods that have both. The methods disagree on it if two put it in opposite orders, each by more than any stated margin, and it's otherwise too close to tell if one is within that margin. Signs are counted likewise. A percentage is null where the mean size is within the margin. Agreement between methods doesn't show that they're right.", "quantities": [{"quantity": "the whole precursor's adsorption energy on the full layer, in eV", "methods_and_checks": ["Plane-wave PAW DFT on slabs in the DFT code. Learned potentials proposed the structures, r²SCAN+rVV10 converged them, and any other method is a single point on those. Energies have no zero-point terms. Each member has the fastest of its searched reactions, by transition-state theory at 250 °C and 10 Pa, so the sort can change along the series. A product can fall back until its by-product leaves, or until a further step uses it up, which is assumed to take a second. An H atom that splits off an arriving molecule on a metal is assumed not to return. The layer is one packing in a small periodic cell, on an ideal slab, and a missing molecule repeats in every cell. A real layer has a range of gaps, and boundaries and dirt, and can spread aside to make room. A co-reactant can also change it, as by hydrolysing a silane's remaining ligands. So these numbers don't say whether a real film grows. No barrier in a layer has been checked against a measurement. Forty cases on layers were searched again, from another seed and with twice the effort. In r²SCAN+rVV10, 76 bound states moved by 0.06 eV on average (5% of the binding), and three were lower by 0.2 to 0.9 eV. 126 reactions' tops moved by 0.15 eV (13% of their mean distance from the gas's level): 12 were lower by 0.2 to 1.3 eV, and 14 higher by 0.2 to 1.0. So the fastest rate at 250 °C moved over a hundredfold on 17 of 75 faces. Both searches share their potentials and their rules for sites, and can miss the same path. These are calculated steps on ideal slabs, and no forecast of whether or where a film grows, even where the methods agree. A rule that we built on such steps called 22 of 50 published cases of selective deposition rightly (44%), where always saying “no selectivity” gets 25."], "members": [{"member": "Hf(NMe₂)₄ [tetrakis(dimethylamido)hafnium]", "r²SCAN+rVV10": -0.85, "rev-vdW-DF2": -0.73, "optB88-vdW": -1.12}, {"member": "MoCl₅ [molybdenum pentachloride]", "note": "It's held by a transfer of charge, with no bond, and so this depends on its coverage.", "r²SCAN+rVV10": -1.8, "rev-vdW-DF2": -1.49, "optB88-vdW": -1.83}, {"member": "Ru(tmm)(CO)₃ [tricarbonyl(trimethylenemethane)ruthenium]", "r²SCAN+rVV10": -0.5, "rev-vdW-DF2": -0.39, "optB88-vdW": -0.66}]}, {"quantity": "the energy of the fastest reaction's top on the full layer, from the reactants, in eV", "methods_and_checks": ["Plane-wave PAW DFT on slabs in the DFT code. Learned potentials proposed the structures, r²SCAN+rVV10 converged them, and any other method is a single point on those. Energies have no zero-point terms. Each member has the fastest of its searched reactions, by transition-state theory at 250 °C and 10 Pa, so the sort can change along the series. A product can fall back until its by-product leaves, or until a further step uses it up, which is assumed to take a second. An H atom that splits off an arriving molecule on a metal is assumed not to return. The layer is one packing in a small periodic cell, on an ideal slab, and a missing molecule repeats in every cell. A real layer has a range of gaps, and boundaries and dirt, and can spread aside to make room. A co-reactant can also change it, as by hydrolysing a silane's remaining ligands. So these numbers don't say whether a real film grows. No barrier in a layer has been checked against a measurement. Forty cases on layers were searched again, from another seed and with twice the effort. In r²SCAN+rVV10, 76 bound states moved by 0.06 eV on average (5% of the binding), and three were lower by 0.2 to 0.9 eV. 126 reactions' tops moved by 0.15 eV (13% of their mean distance from the gas's level): 12 were lower by 0.2 to 1.3 eV, and 14 higher by 0.2 to 1.0. So the fastest rate at 250 °C moved over a hundredfold on 17 of 75 faces. Both searches share their potentials and their rules for sites, and can miss the same path. These are calculated steps on ideal slabs, and no forecast of whether or where a film grows, even where the methods agree. A rule that we built on such steps called 22 of 50 published cases of selective deposition rightly (44%), where always saying “no selectivity” gets 25."], "members": [{"member": "Hf(NMe₂)₄ [tetrakis(dimethylamido)hafnium]", "note": "Hf(NMe₂)₄ → C₈H₂₃HfN₄* + H*, by C–H scission. Its top is a constrained structure, and no saddle. Its product has a HfC₈H₂₃N₄ with no bond to the face or the layer. Whether that would stay wasn't calculated. Somewhere on its path other bonds changed too, or an inhibitor was pushed up.", "rev-vdW-DF2": 1.38, "optB88-vdW": 1.02}, {"member": "MoCl₅ [molybdenum pentachloride]", "note": "MoCl₅ → MoCl₄* + Cl*. Its top is a constrained structure, and no saddle. Its product has a MoCl₄ with no bond to the face or the layer. Whether that would stay wasn't calculated. Somewhere on its path other bonds changed too, or an inhibitor was pushed up.", "r²SCAN+rVV10": -1.51, "rev-vdW-DF2": -1.15, "optB88-vdW": -1.5}, {"member": "Ru(tmm)(CO)₃ [tricarbonyl(trimethylenemethane)ruthenium]", "note": "[C₄H₉S]* + Ru(tmm)(CO)₃ → [C₄H₉S]Ru(tmm)(CO)₂* + CO, where the inhibitor's group is in square brackets.", "r²SCAN+rVV10": 2.15, "rev-vdW-DF2": 2.05, "optB88-vdW": 1.55}]}, {"quantity": "the whole precursor's adsorption energy on the layer with one molecule missing, in eV", "methods_and_checks": ["Plane-wave PAW DFT on slabs in the DFT code. Learned potentials proposed the structures, r²SCAN+rVV10 converged them, and any other method is a single point on those. Energies have no zero-point terms. Each member has the fastest of its searched reactions, by transition-state theory at 250 °C and 10 Pa, so the sort can change along the series. A product can fall back until its by-product leaves, or until a further step uses it up, which is assumed to take a second. An H atom that splits off an arriving molecule on a metal is assumed not to return. The layer is one packing in a small periodic cell, on an ideal slab, and a missing molecule repeats in every cell. A real layer has a range of gaps, and boundaries and dirt, and can spread aside to make room. A co-reactant can also change it, as by hydrolysing a silane's remaining ligands. So these numbers don't say whether a real film grows. No barrier in a layer has been checked against a measurement. Forty cases on layers were searched again, from another seed and with twice the effort. In r²SCAN+rVV10, 76 bound states moved by 0.06 eV on average (5% of the binding), and three were lower by 0.2 to 0.9 eV. 126 reactions' tops moved by 0.15 eV (13% of their mean distance from the gas's level): 12 were lower by 0.2 to 1.3 eV, and 14 higher by 0.2 to 1.0. So the fastest rate at 250 °C moved over a hundredfold on 17 of 75 faces. Both searches share their potentials and their rules for sites, and can miss the same path. These are calculated steps on ideal slabs, and no forecast of whether or where a film grows, even where the methods agree. A rule that we built on such steps called 22 of 50 published cases of selective deposition rightly (44%), where always saying “no selectivity” gets 25."], "members": [{"member": "Hf(NMe₂)₄ [tetrakis(dimethylamido)hafnium]", "r²SCAN+rVV10": -1.07, "rev-vdW-DF2": -0.99, "optB88-vdW": -1.39}, {"member": "MoCl₅ [molybdenum pentachloride]", "r²SCAN+rVV10": -2.59, "rev-vdW-DF2": -1.97, "optB88-vdW": -2.16}, {"member": "Ru(tmm)(CO)₃ [tricarbonyl(trimethylenemethane)ruthenium]", "r²SCAN+rVV10": -0.66, "rev-vdW-DF2": -0.58, "optB88-vdW": -0.86}]}, {"quantity": "the energy of the fastest reaction's top on the layer with one molecule missing, from the reactants, in eV", "methods_and_checks": ["Plane-wave PAW DFT on slabs in the DFT code. Learned potentials proposed the structures, r²SCAN+rVV10 converged them, and any other method is a single point on those. Energies have no zero-point terms. Each member has the fastest of its searched reactions, by transition-state theory at 250 °C and 10 Pa, so the sort can change along the series. A product can fall back until its by-product leaves, or until a further step uses it up, which is assumed to take a second. An H atom that splits off an arriving molecule on a metal is assumed not to return. The layer is one packing in a small periodic cell, on an ideal slab, and a missing molecule repeats in every cell. A real layer has a range of gaps, and boundaries and dirt, and can spread aside to make room. A co-reactant can also change it, as by hydrolysing a silane's remaining ligands. So these numbers don't say whether a real film grows. No barrier in a layer has been checked against a measurement. Forty cases on layers were searched again, from another seed and with twice the effort. In r²SCAN+rVV10, 76 bound states moved by 0.06 eV on average (5% of the binding), and three were lower by 0.2 to 0.9 eV. 126 reactions' tops moved by 0.15 eV (13% of their mean distance from the gas's level): 12 were lower by 0.2 to 1.3 eV, and 14 higher by 0.2 to 1.0. So the fastest rate at 250 °C moved over a hundredfold on 17 of 75 faces. Both searches share their potentials and their rules for sites, and can miss the same path. These are calculated steps on ideal slabs, and no forecast of whether or where a film grows, even where the methods agree. A rule that we built on such steps called 22 of 50 published cases of selective deposition rightly (44%), where always saying “no selectivity” gets 25."], "members": [{"member": "Hf(NMe₂)₄ [tetrakis(dimethylamido)hafnium]", "note": "Hf(NMe₂)₄ → C₈H₂₃HfN₄* + H*, by C–H scission. Somewhere on its path other bonds changed too, or an inhibitor was pushed up.", "r²SCAN+rVV10": 0.1, "rev-vdW-DF2": 0.45, "optB88-vdW": 0.2}, {"member": "MoCl₅ [molybdenum pentachloride]", "note": "No further reaction was searched, since in the learned potential the precursor reacts freely with the face itself. The products of scission of its Mo–Cl bond didn't keep their bonds as DFT relaxed them."}, {"member": "Ru(tmm)(CO)₃ [tricarbonyl(trimethylenemethane)ruthenium]", "note": "[C₄H₉S]* + Ru(tmm)(CO)₃ → [C₄H₉S]Ru(tmm)(CO)₂* + CO, where the inhibitor's group is in square brackets.", "r²SCAN+rVV10": 0.56, "rev-vdW-DF2": 0.81, "optB88-vdW": 0.58}]}]}